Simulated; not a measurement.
{"material": "P4/mmm SrNb₄O₆(001) on P4₂/mnm MgTa₂O₆(100)", "family": "metals on semiconductors and insulators", "design": {"substrate": "MgTa2O6", "film": "SrNb4O6", "fit": 1}, "method": "One abrupt interface between two stoichiometric slabs in vacuum, at 0 K, with the film strained to the substrate. Indices are on the axes of each space group's standard setting. Each crystal was relaxed beforehand in r²SCAN+rVV10 in VASP. The learned potential PET-MAD ranked its faces and endings, and with D3 chose the arrangement, and but for magnetic metals and some other magnets set the film's thinning and inner displacements and each slab's far face, which DFT holds as they are. r²SCAN+rVV10 in our DFT code (PAW, 480 eV, dipole correction) relaxed up to 6 Å on each side of the interface, and the same atoms of each slab alone, for up to three pairs of endings. The values are those of the pair with the highest work of separation less the cost of its two cuts, which is the potential's less what the bare slabs gain in DFT. Band edges are those of the unstrained bulk crystals in HSE06, plus any spin–orbit shift from r²SCAN in VASP, lined up by the atoms' potentials in each slab's middle, and followed to the interface along any field there.", "check_against_measurements": {"summary": "The barriers were compared with published measurements on 249 pairs, whatever face was measured and with a pair's two barriers related by its measured gap, and were 0.45 eV off for electrons and 0.53 for holes (root mean square), with the largest misses on wide gaps. Their differences between two substrates under one metal beat predicting none, though for electrons only narrowly without the gaps of over 5 eV, but those between two metals on one substrate didn't: they were 0.44 eV off against 0.38, though 70% of those measured at 0.2 eV or more had the right sign. The works were compared with those of 62 pairs, mostly from liquid drops on ceramics or glass and then raised by 28% (the median by which the solid metals' calculated surface energies exceed their liquids' measured surface tensions), and were 0.76 J/m² too high on average, most of all on nitrides, SiC and diamond, and their differences were worse than predicting none (1.04 against 0.54 J/m²). The dipole is unchecked. Where two metals' barriers were calculated to differ by 0.65 eV or more, the measured difference was typically a third of that, so a ranking of metals is the calculation's, and may not hold in real contacts. The 25 electron barriers that were calculated at 0.6 eV or less, with 1.5 eV or more for holes, were 0.5 eV too low on average. About a fifth of the library was added after this comparison: most of its magnets, ordered alloys and semimetals, every crystal of over 24 atoms, and those with Pr, Nd or a noble gas. Eleven electron barriers with those metals, seven of them Cr's, were then 0.77 eV off, or 0.43 without Cr on BN, which was 2.2 eV too low. Three more were stopped unfinished.", "properties": {"electron barrier": {"bar": "missed, with an error in a change of substrate of 0.63 eV, against a bar of 0.40 and 1.31 for predicting no change", "least_change_taken_as_resolved": "0.65 eV"}, "hole barrier": {"bar": "missed, with an error in a change of substrate of 0.80 eV, against a bar of 0.40 and 1.71 for predicting no change", "least_change_taken_as_resolved": "0.8 eV"}}, "failed": {"a barrier's change between two metals on one substrate": "an error of 0.44 eV, against a bar of 0.40 and 0.38 for predicting no change", "work of separation": "an error in a change of 1.04 J/m², against a bar of 0.45 and 0.54 for predicting no change"}}, "known_limit": "Against measurements of liquid metals on crystals with a gap, this method's works of separation did worse than predicting no change. They are those of ideal, clean faces, and can be many times the measured ones, above all on diamond, SiC and nitrides.", "warnings": ["Nothing tests how far the two crystals would react in time, or whether this interface could be grown. Other faces, endings or oxygen contents can give very different values."], "caution": "Some of these results are doubtful; see the notes after them.", "substrate": {"formula": "MgTa2O6", "space_group": "P4_2/mnm", "lattice_lengths_A": [4.706, 4.706, 9.176], "face": "(100)", "cells_in_the_ending": 1, "outer_planes_before_relaxing": "O₃, MgTa₂ at 1.0 Å, O₃ at 1.9 Å, O₃ at 2.4 Å", "on_the_relaxed_bare_face": "each element's outermost atom lies at a depth of 0.0 Å for O, 1.0 Å for Mg and 1.1 Å for Ta", "hse06_gap_eV": 4.44, "r2scan_rvv10_gap_without_spin_orbit_coupling_eV": 3.41, "spin_orbit_coupling_included": true, "bare_ionisation_energy_eV": 9.03, "bare_electron_affinity_eV": 4.58}, "film": {"formula": "SrNb4O6", "space_group": "P4/mmm", "lattice_lengths_A": [4.162, 4.162, 16.19], "face": "(001)", "cells_in_the_ending": 1, "outer_planes_before_relaxing": "SrO, NbO₂ at 2.0 Å", "on_the_relaxed_bare_face": "each element's outermost atom lies at a depth of 0.0 Å for O, 0.2 Å for Sr and 1.9 Å for Nb", "note": "The lattice lengths are the unstrained crystal's, and the bare levels the strained film's.", "bare_work_function_eV": 1.9}, "fit": "5 cells of SrNb₄O₆(001) on 2 of MgTa₂O₆(100), with [2-10] along [001], in 86.4 Å² and 254 atoms; the film is strained by +1.1% and −1.4% in the plane and +0.2% along its normal", "values": {"electron_barrier_eV": 0.26, "hole_barrier_eV": 4.18, "work_of_separation_J_per_m2": 1.25, "shortest_distance_across_A": 1.84, "interface_dipole_eV": -2.94}, "standard_errors": {"electron_barrier_eV": 0.2, "hole_barrier_eV": 0.2, "interface_dipole_eV": 0.2}, "definitions": {"electron_barrier_eV": "The substrate's conduction edge less the Fermi level.", "hole_barrier_eV": "The Fermi level less the substrate's valence edge.", "work_of_separation_J_per_m2": "The energy to part the interface into two relaxed slabs, with the film still strained.", "shortest_distance_across_A": "The shortest distance between an atom of the substrate and one of the film.", "interface_dipole_eV": "How far joining raises the film's levels against the substrate's, from where a common vacuum level puts them.", "standard_errors": "Rough allowances for tied endings, a field in a slab, charge in r²SCAN's bands or a semimetal's gap on the k-mesh. They aren't statistical, and leave out the method's own error."}, "search": ["the learned potential PET-MAD, with D3's dispersion, relaxed 32 placings of 2 pairs of endings, and has a work of separation of 1.45 J/m² for this one", "MgTa₂O₆ ends, before relaxing and in one cell of its face, in O₃, MgTa₂ at 1.0 Å, O₃ at 1.9 Å, O₃ at 2.4 Å", "SrNb₄O₆ ends, before relaxing and in one cell of its face, in SrO, NbO₂ at 2.0 Å"], "other_endings": ["in the same DFT with SrNb₄O₆ ending in NbO₂, Nb₂O at 2.2 Å, which ranks 0.55 J/m² behind: electron barrier 0.29 eV, hole barrier 4.15 eV, dipole −1.92 eV and work of separation 0.71 J/m², with a bare work function of 2.96 eV for SrNb₄O₆ and Nb–O nearest across (its joined cell's furthest atom, of O, moved 2.49 Å; less sure, for charge in r²SCAN's own bands, a rearranged joined cell and the start of a reaction or of mixing)"], "bonding": "shortest distance across 1.84 Å (O–Ta, the film's atom first); contacts within 1.17 times their covalent radii and 0.7 Å of both atoms' shortest: O–Ta 1.2 per nm² at 1.84 Å, Sr–O 8.1 per nm² at 2.40–2.65 Å, Sr–Mg 1.2 per nm² at 3.43 Å", "structure": {"cell_A": [[0.0, 9.176, 0.0], [-9.411, 0.0, 0.0], [0.0, 0.0, 50.4]], "symbols": "O O O Mg Ta Ta O O O O O O Mg Ta Ta O O O O O O Mg Ta Ta O O O O O O Mg Ta Ta O O O O O O Mg Ta Ta O O O O O O Mg Ta Ta O O O O O O Mg Ta Ta O O O O O O Mg Ta Ta O O O O O O Mg Ta Ta O O O O O O Mg Ta Ta O O O O O O Mg Ta Ta O O O O O O Mg Ta Ta O O O O O O Mg Ta Ta O O O O O O Mg Ta Ta O O O O O O Mg Ta Ta O O O O O O Mg Ta Ta O O O O O Nb Nb Nb O Nb O O O Nb Nb Nb O O Sr O Nb O O O Sr O O Nb Nb Nb O Nb O O O Nb Nb Nb O O Sr O Nb O O O Sr O O Nb Nb Nb O Nb O O O Nb Nb Nb O O Sr O Nb O O O Sr O O Nb Nb Nb O Nb O O O Nb Nb Nb O O Sr O Nb O O O Sr O O Nb Nb Nb O Nb O O O Nb Nb Nb O O Sr O Nb O O O Sr", "substrate_atoms": 144, "positions_from_the_learned_potential_A": [[-1.88, 6.27, 7.66], [-1.88, 2.91, 7.67], [-1.57, 9.18, 7.8], [-2.35, 4.59, 8.64], [-2.25, 1.53, 8.77], [-2.25, 7.65, 8.77], [-3.5, 9.17, 9.39], [-3.47, 2.95, 9.63], [-3.47, 6.23, 9.63], [-1.01, 7.59, 10.18], [-1.01, 1.59, 10.18], [-0.96, 4.59, 10.21], [-4.67, 9.17, 11.06], [-4.69, 6.11, 11.09], [-4.69, 3.07, 11.09], [-3.81, 4.59, 11.98], [-3.76, 1.61, 12.02], [-3.77, 7.57, 12.02], [-1.42, 6.2, 12.5], [-1.42, 2.98, 12.5], [-1.46, 0.0, 12.54], [-2.35, 4.59, 13.44], [-2.35, 1.54, 13.44], [-2.35, 7.64, 13.44], [-3.25, 0.0, 14.34], [-3.3, 2.98, 14.39], [-3.3, 6.19, 14.39], [-0.95, 7.57, 14.84], [-0.95, 1.6, 14.84], [-0.9, 4.59, 14.9], [-4.71, 0.0, 15.79], [-4.71, 6.13, 15.79], [-4.71, 3.05, 15.79], [-3.81, 4.59, 16.69], [-3.76, 1.6, 16.74], [-3.76, 7.57, 16.74], [-1.4, 6.19, 17.2], [-1.4, 2.98, 17.2], [-1.46, 0.0, 17.25], [-2.35, 4.59, 18.15], [-2.35, 1.54, 18.15], [-2.35, 7.64, 18.15], [-3.25, 0.0, 19.04], [-3.3, 2.98, 19.1], [-3.3, 6.19, 19.1], [-0.95, 7.57, 19.55], [-0.95, 1.6, 19.55], [-0.9, 4.59, 19.6], [-4.71, 0.0, 20.5], [-4.71, 6.13, 20.5], [-4.71, 3.05, 20.5], [-3.84, 4.58, 21.45], [-3.77, 1.6, 21.52], [-3.81, 7.6, 21.5], [-1.43, 6.18, 21.94], [-1.4, 3.0, 22.02], [-1.42, 0.01, 22.0], [-2.37, 4.6, 22.82], [-2.36, 1.52, 22.81], [-2.36, 7.65, 22.78], [-3.24, 0.0, 23.79], [-3.29, 3.0, 23.91], [-3.37, 6.16, 23.78], [-1.12, 7.48, 24.3], [-1.01, 1.57, 24.37], [-1.16, 4.71, 24.57], [-4.64, 9.12, 25.2], [-4.71, 6.11, 25.05], [-4.55, 2.99, 25.27], [-4.0, 4.61, 26.25], [-3.99, 1.58, 26.36], [-4.36, 7.37, 26.38], [-6.59, 6.27, 7.66], [-6.58, 2.91, 7.67], [-6.28, 9.18, 7.8], [-7.06, 4.59, 8.64], [-6.95, 1.53, 8.77], [-6.95, 7.65, 8.77], [-8.21, 9.17, 9.39], [-8.17, 2.95, 9.63], [-8.17, 6.23, 9.63], [-5.72, 7.59, 10.18], [-5.72, 1.59, 10.18], [-5.67, 4.59, 10.21], [-9.37, 9.17, 11.06], [-9.4, 6.11, 11.09], [-9.4, 3.07, 11.09], [-8.51, 4.59, 11.98], [-8.47, 1.61, 12.02], [-8.47, 7.57, 12.02], [-6.13, 6.2, 12.5], [-6.13, 2.98, 12.5], [-6.17, 0.0, 12.54], [-7.06, 4.59, 13.44], [-7.06, 1.54, 13.44], [-7.06, 7.64, 13.44], [-7.96, 0.0, 14.34], [-8.01, 2.98, 14.39], [-8.01, 6.19, 14.39], [-5.66, 7.57, 14.84], [-5.66, 1.6, 14.84], [-5.6, 4.59, 14.9], [0.0, 0.0, 15.79], [0.0, 6.13, 15.79], [0.0, 3.05, 15.79], [-8.51, 4.59, 16.69], [-8.46, 1.6, 16.74], [-8.46, 7.57, 16.74], [-6.11, 6.19, 17.2], [-6.11, 2.98, 17.2], [-6.16, 0.0, 17.25], [-7.06, 4.59, 18.15], [-7.06, 1.54, 18.15], [-7.06, 7.64, 18.15], [-7.96, 0.0, 19.04], [-8.01, 2.98, 19.1], [-8.01, 6.19, 19.1], [-5.66, 7.57, 19.55], [-5.66, 1.6, 19.55], [-5.6, 4.59, 19.6], [0.0, 0.0, 20.5], [0.0, 6.13, 20.5], [0.0, 3.05, 20.5], [-8.55, 4.59, 21.48], [-8.48, 1.63, 21.55], [-8.48, 7.59, 21.49], [-6.11, 6.17, 21.98], [-6.1, 2.98, 22.01], [-6.12, 0.06, 22.02], [-7.06, 4.59, 22.89], [-7.08, 1.59, 22.92], [-7.01, 7.71, 22.74], [-7.97, 9.16, 23.79], [-8.07, 2.95, 23.97], [-8.03, 6.23, 23.81], [-5.77, 7.57, 24.31], [-5.75, 1.63, 24.46], [-5.8, 4.53, 24.56], [-0.14, 9.08, 24.95], [-9.26, 6.2, 25.17], [-0.18, 3.17, 25.13], [-8.55, 4.69, 26.08], [-0.42, 2.5, 26.8], [-8.97, 7.67, 26.26], [-2.07, 6.8, 42.74], [-3.02, 4.05, 42.73], [-1.13, 4.97, 42.6], [-2.07, 6.8, 40.69], [-3.02, 4.05, 40.7], [-3.95, 5.89, 40.52], [-1.13, 4.97, 38.5], [-2.07, 6.8, 38.5], [-3.01, 4.05, 38.5], [-3.96, 5.89, 36.46], [-2.07, 6.8, 36.36], [-3.01, 4.05, 36.36], [-1.13, 4.97, 34.41], [-2.07, 6.8, 34.24], [-3.02, 4.05, 34.24], [-4.0, 5.8, 32.41], [-1.2, 4.8, 32.25], [-1.15, 4.88, 30.29], [-2.16, 6.76, 30.59], [-3.05, 3.97, 30.04], [-1.13, 5.42, 28.46], [-3.65, 6.03, 28.42], [-7.72, 8.64, 42.74], [-8.66, 5.89, 42.73], [-6.78, 6.81, 42.6], [-7.71, 8.63, 40.69], [-8.67, 5.88, 40.7], [-0.19, 7.72, 40.52], [-6.78, 6.8, 38.5], [-7.72, 8.64, 38.5], [-8.66, 5.89, 38.5], [-0.19, 7.72, 36.46], [-7.72, 8.64, 36.36], [-8.66, 5.89, 36.36], [-6.78, 6.8, 34.41], [-7.72, 8.64, 34.24], [-8.66, 5.89, 34.24], [-0.23, 7.67, 32.44], [-6.61, 6.76, 32.33], [-6.8, 6.68, 30.37], [-7.8, 8.59, 30.74], [-8.64, 5.8, 30.48], [-6.93, 7.16, 28.57], [-0.07, 7.73, 28.68], [-0.19, 3.13, 42.74], [-1.14, 0.38, 42.73], [-8.66, 1.3, 42.6], [-0.18, 3.13, 40.69], [-1.14, 0.38, 40.7], [-2.07, 2.22, 40.52], [-8.66, 1.3, 38.5], [-0.19, 3.13, 38.5], [-1.13, 0.38, 38.5], [-2.07, 2.22, 36.46], [-0.19, 3.13, 36.36], [-1.13, 0.38, 36.36], [-8.66, 1.3, 34.41], [-0.19, 3.13, 34.24], [-1.13, 0.38, 34.24], [-2.07, 2.18, 32.45], [-8.81, 1.5, 32.36], [-8.66, 1.21, 30.44], [-0.23, 3.07, 30.12], [-1.08, 0.36, 30.44], [-8.27, 1.06, 28.58], [-2.23, 1.92, 28.42], [-5.84, 4.97, 42.74], [-6.78, 2.22, 42.73], [-4.89, 3.14, 42.6], [-5.83, 4.96, 40.69], [-6.78, 2.21, 40.7], [-7.72, 4.05, 40.52], [-4.9, 3.13, 38.5], [-5.84, 4.97, 38.5], [-6.78, 2.22, 38.5], [-7.72, 4.05, 36.46], [-5.84, 4.97, 36.36], [-6.78, 2.22, 36.36], [-4.9, 3.13, 34.41], [-5.84, 4.97, 34.24], [-6.78, 2.22, 34.24], [-7.72, 3.97, 32.42], [-4.79, 3.2, 32.24], [-4.94, 3.1, 30.26], [-5.83, 4.95, 30.28], [-6.81, 2.15, 30.65], [-5.48, 2.91, 28.44], [-7.92, 3.68, 28.36], [-3.96, 1.3, 42.74], [-4.9, 7.72, 42.73], [-3.01, 8.65, 42.6], [-3.95, 1.29, 40.69], [-4.9, 7.72, 40.7], [-5.84, 0.38, 40.52], [-3.01, 8.64, 38.5], [-3.96, 1.3, 38.5], [-4.9, 7.72, 38.5], [-5.84, 0.38, 36.46], [-3.95, 1.3, 36.36], [-4.9, 7.72, 36.36], [-3.01, 8.64, 34.41], [-3.95, 1.3, 34.24], [-4.9, 7.72, 34.24], [-5.82, 0.34, 32.42], [-3.02, 8.79, 32.32], [-3.03, 8.56, 30.38], [-4.0, 1.25, 30.23], [-4.85, 7.71, 30.32], [-2.65, 8.58, 28.52], [-5.91, 0.32, 28.62]], "relaxed_positions_A": [[-1.88, 6.27, 7.66], [-1.88, 2.91, 7.67], [-1.57, 9.18, 7.8], [-2.35, 4.59, 8.64], [-2.25, 1.53, 8.77], [-2.25, 7.65, 8.77], [-3.5, 9.17, 9.39], [-3.47, 2.95, 9.63], [-3.47, 6.23, 9.63], [-1.01, 7.59, 10.18], [-1.01, 1.59, 10.18], [-0.96, 4.59, 10.21], [-4.67, 9.17, 11.06], [-4.69, 6.11, 11.09], [-4.69, 3.07, 11.09], [-3.81, 4.59, 11.98], [-3.76, 1.61, 12.02], [-3.77, 7.57, 12.02], [-1.42, 6.2, 12.5], [-1.42, 2.98, 12.5], [-1.46, 0.0, 12.54], [-2.35, 4.59, 13.44], [-2.35, 1.54, 13.44], [-2.35, 7.64, 13.44], [-3.25, 0.0, 14.34], [-3.3, 2.98, 14.39], [-3.3, 6.19, 14.39], [-0.95, 7.57, 14.84], [-0.95, 1.6, 14.84], [-0.9, 4.59, 14.9], [-4.71, 0.0, 15.79], [-4.71, 6.13, 15.79], [-4.71, 3.05, 15.79], [-3.81, 4.59, 16.69], [-3.76, 1.6, 16.74], [-3.76, 7.57, 16.74], [-1.4, 6.19, 17.2], [-1.4, 2.98, 17.2], [-1.46, 0.0, 17.25], [-2.35, 4.59, 18.15], [-2.35, 1.54, 18.15], [-2.35, 7.64, 18.15], [-3.25, 0.0, 19.04], [-3.3, 2.98, 19.1], [-3.3, 6.19, 19.1], [-0.95, 7.57, 19.55], [-0.95, 1.6, 19.55], [-0.9, 4.59, 19.6], [-4.71, 0.0, 20.5], [-4.71, 6.13, 20.5], [-4.71, 3.05, 20.5], [-3.82, 4.59, 21.41], [-3.76, 1.61, 21.46], [-3.79, 7.6, 21.43], [-1.42, 6.19, 21.91], [-1.4, 3.02, 22.0], [-1.43, 0.05, 21.98], [-2.42, 4.63, 22.87], [-2.48, 1.69, 22.95], [-2.31, 7.74, 22.71], [-3.27, 0.01, 23.72], [-3.37, 2.99, 23.93], [-3.37, 6.21, 23.76], [-1.12, 7.53, 24.25], [-1.01, 1.59, 24.38], [-1.17, 4.75, 24.55], [-4.58, 9.11, 25.15], [-4.68, 6.07, 25.05], [-4.88, 2.94, 25.71], [-3.93, 4.64, 26.25], [-3.85, 1.48, 26.35], [-4.43, 7.4, 26.38], [-6.59, 6.27, 7.66], [-6.58, 2.91, 7.67], [-6.28, 9.18, 7.8], [-7.06, 4.59, 8.64], [-6.95, 1.53, 8.77], [-6.95, 7.65, 8.77], [-8.21, 9.17, 9.39], [-8.17, 2.95, 9.63], [-8.17, 6.23, 9.63], [-5.72, 7.59, 10.18], [-5.72, 1.59, 10.18], [-5.67, 4.59, 10.21], [-9.37, 9.17, 11.06], [-9.4, 6.11, 11.09], [-9.4, 3.07, 11.09], [-8.51, 4.59, 11.98], [-8.47, 1.61, 12.02], [-8.47, 7.57, 12.02], [-6.13, 6.2, 12.5], [-6.13, 2.98, 12.5], [-6.17, 0.0, 12.54], [-7.06, 4.59, 13.44], [-7.06, 1.54, 13.44], [-7.06, 7.64, 13.44], [-7.96, 0.0, 14.34], [-8.01, 2.98, 14.39], [-8.01, 6.19, 14.39], [-5.66, 7.57, 14.84], [-5.66, 1.6, 14.84], [-5.6, 4.59, 14.9], [0.0, 0.0, 15.79], [0.0, 6.13, 15.79], [0.0, 3.05, 15.79], [-8.51, 4.59, 16.69], [-8.46, 1.6, 16.74], [-8.46, 7.57, 16.74], [-6.11, 6.19, 17.2], [-6.11, 2.98, 17.2], [-6.16, 0.0, 17.25], [-7.06, 4.59, 18.15], [-7.06, 1.54, 18.15], [-7.06, 7.64, 18.15], [-7.96, 0.0, 19.04], [-8.01, 2.98, 19.1], [-8.01, 6.19, 19.1], [-5.66, 7.57, 19.55], [-5.66, 1.6, 19.55], [-5.6, 4.59, 19.6], [0.0, 0.0, 20.5], [0.0, 6.13, 20.5], [0.0, 3.05, 20.5], [-8.52, 4.6, 21.43], [-8.44, 1.66, 21.51], [-8.45, 7.59, 21.43], [-6.1, 6.18, 21.94], [-6.08, 2.99, 22.0], [-6.12, 0.08, 21.99], [-7.03, 4.6, 22.9], [-7.04, 1.6, 22.94], [-6.99, 7.72, 22.75], [-7.97, 9.18, 23.74], [-8.07, 2.98, 23.91], [-8.05, 6.26, 23.73], [-5.75, 7.56, 24.26], [-5.79, 1.6, 24.52], [-5.82, 4.57, 24.57], [-0.12, 9.11, 24.91], [-9.28, 6.23, 25.11], [-0.15, 3.21, 25.1], [-8.5, 4.75, 25.99], [-0.25, 2.52, 26.77], [-8.97, 7.7, 26.21], [-1.96, 6.74, 42.57], [-2.9, 3.99, 42.56], [-1.01, 4.91, 42.43], [-1.95, 6.73, 40.52], [-2.9, 3.98, 40.53], [-3.84, 5.82, 40.35], [-1.02, 4.9, 38.32], [-1.96, 6.74, 38.33], [-2.9, 3.98, 38.32], [-3.84, 5.82, 36.29], [-1.96, 6.73, 36.19], [-2.9, 3.99, 36.19], [-1.02, 4.9, 34.24], [-1.96, 6.74, 34.06], [-2.9, 3.99, 34.07], [-3.85, 5.87, 32.35], [-1.08, 4.72, 32.1], [-1.09, 4.83, 30.14], [-2.06, 6.72, 30.48], [-2.99, 3.91, 29.9], [-1.04, 5.34, 28.33], [-3.6, 6.02, 28.3], [-7.61, 8.57, 42.57], [-8.55, 5.82, 42.56], [-6.66, 6.74, 42.43], [-7.6, 8.56, 40.52], [-8.55, 5.82, 40.53], [-0.08, 7.65, 40.35], [-6.66, 6.74, 38.32], [-7.61, 8.57, 38.33], [-8.55, 5.82, 38.32], [-0.08, 7.66, 36.29], [-7.6, 8.57, 36.19], [-8.55, 5.82, 36.19], [-6.66, 6.74, 34.24], [-7.6, 8.57, 34.06], [-8.55, 5.82, 34.07], [-0.1, 7.62, 32.27], [-6.46, 6.6, 32.14], [-6.7, 6.66, 30.18], [-7.65, 8.51, 30.58], [-8.54, 5.73, 30.33], [-6.9, 7.03, 28.37], [-0.01, 7.66, 28.57], [-0.08, 3.07, 42.57], [-1.02, 0.32, 42.56], [-8.54, 1.24, 42.43], [-0.07, 3.06, 40.52], [-1.02, 0.31, 40.53], [-1.96, 2.15, 40.35], [-8.55, 1.23, 38.32], [-0.08, 3.07, 38.33], [-1.02, 0.31, 38.32], [-1.96, 2.15, 36.29], [-0.08, 3.06, 36.19], [-1.02, 0.32, 36.19], [-8.55, 1.23, 34.24], [-0.07, 3.07, 34.06], [-1.02, 0.32, 34.07], [-1.89, 2.1, 32.35], [-8.51, 1.43, 32.16], [-8.6, 1.2, 30.23], [-0.15, 3.01, 29.98], [-1.01, 0.34, 30.4], [-8.32, 0.81, 28.42], [-2.07, 1.84, 28.22], [-5.72, 4.9, 42.57], [-6.67, 2.15, 42.56], [-4.78, 3.07, 42.43], [-5.72, 4.89, 40.52], [-6.67, 2.15, 40.53], [-7.6, 3.98, 40.35], [-4.78, 3.07, 38.32], [-5.72, 4.9, 38.33], [-6.66, 2.15, 38.32], [-7.61, 3.98, 36.29], [-5.72, 4.9, 36.19], [-6.66, 2.15, 36.19], [-4.78, 3.07, 34.24], [-5.72, 4.9, 34.06], [-6.67, 2.15, 34.07], [-7.71, 3.99, 32.32], [-4.71, 3.12, 32.06], [-4.85, 3.06, 30.23], [-5.7, 4.84, 29.91], [-6.64, 2.18, 30.18], [-5.94, 2.89, 27.21], [-7.91, 3.9, 28.21], [-3.84, 1.23, 42.57], [-4.78, 7.66, 42.56], [-2.9, 8.58, 42.43], [-3.83, 1.22, 40.52], [-4.79, 7.65, 40.53], [-5.72, 0.31, 40.35], [-2.9, 8.57, 38.32], [-3.84, 1.23, 38.33], [-4.78, 7.65, 38.32], [-5.72, 0.31, 36.29], [-3.84, 1.23, 36.19], [-4.78, 7.66, 36.19], [-2.9, 8.57, 34.24], [-3.84, 1.23, 34.06], [-4.78, 7.66, 34.07], [-5.81, 0.22, 32.29], [-3.03, 8.74, 32.14], [-2.95, 8.53, 30.21], [-3.98, 1.26, 29.88], [-4.78, 7.66, 30.09], [-2.46, 8.5, 28.38], [-5.9, 0.23, 28.3]], "largest_force_eV_per_A": 0.072}, "notes_on_the_results": {"warnings": ["The Fermi level has reached r²SCAN's own conduction band, whose carriers hold it back, so the barriers are less sure. The edges are read just behind the relaxed atoms.", "The joined cell has rearranged, moving an atom of O in MgTa₂O₆ by 1.6 Å and an atom of O in SrNb₄O₆ by 1.6 Å, and another search could end elsewhere.", "The crystals have begun to react or mix, and the values include that. These atoms have lost at least half of their shortest bonds to their own crystal, and are bonded to the other: 1 O of MgTa₂O₆ (from Mg to Sr) and 1 O of SrNb₄O₆ (from Nb to Ta)."]}, "run_times": ["structure search with the learned potential PET-MAD and D3 (254 atoms): 856 s on 16 vCPUs (AMD EPYC).", "r²SCAN+rVV10 potentials and edges of a bulk crystal in our DFT code (18 atoms): 7 s on 16 vCPUs (AMD EPYC).", "HSE06 band edges of a bulk crystal in our DFT code (18 atoms): 15 s on 16 vCPUs (Intel Xeon).", "r²SCAN+rVV10 relaxation of a slab in our DFT code, 2 runs (144 to 254 atoms): 133 to 1,714 s each on 16 vCPUs (AMD EPYC).", "r²SCAN+rVV10 single point of a slab in our DFT code (254 atoms): 541 s on 60 vCPUs (Intel Xeon).", "r²SCAN+rVV10 single point of a slab in our DFT code (144 atoms): 151 s on 16 vCPUs (AMD EPYC).", "r²SCAN+rVV10 relaxation of a slab in our DFT code, 5 runs (110 to 254 atoms): 519 to 11,278 s each on 16 vCPUs (AMD EPYC, Intel Xeon).", "r²SCAN+rVV10 single point of a slab in our DFT code, 2 runs (110 atoms): 529 to 533 s each on 16 vCPUs (AMD EPYC, Intel Xeon).", "r²SCAN+rVV10 single point of a slab in our DFT code (254 atoms): 2,397 s on 60 vCPUs (AMD EPYC)."]}